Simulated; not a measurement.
{"property": "segregation of a dopant, solute or vacancy to a planar fault", "host": "Ge", "host_structure": "hexagonal-diamond", "fault": "I3 (T2) stacking fault on (0 0 0 1)", "guest": "V on a site of Ge, at a charge of +1", "series": ["Guests on sites of Ge at the I3 (T2) stacking fault on (0 0 0 1) in hexagonal-diamond Ge"], "definition": "A segregation energy is that of the cell with the guest at a site, less that with it at the reference, 11.9 Å from the fault's middle. A negative one means that the fault binds the guest. The cell has a uniform background of opposite charge, and no free carriers. The record is for this charge alone, which needn't be the stable one.", "method": "r²SCAN, with plane waves and PAW, in a fixed periodic cell of 192 sites, in which the faults lie 26 Å apart and the guest 13.8 Å from its images. The learned potential PET-MAD, which knows no charge, relaxed 24 starts, with the guest or its neighbours pushed off each site. r²SCAN relaxed every atom, from each ideal site, shaken and without symmetry. The plane waves faded out smoothly about a cutoff of 390 eV, with Gaussian smearing of 0.01 eV, and energies are taken to zero width. The k-mesh was 2×2×1, shifted off Γ. The DFT code's search for lower electronic states ran on each final structure, and included magnetic ones. HSE06 and PBEsol repeated the main sites as single points on r²SCAN's structures, at 360 and 360 eV. The structures were scaled by 1.000 for PBEsol, which brings the pure host to that functional's own volume. There is no spin–orbit coupling, and no vibration or temperature. Neighbours are listed out to 2.99 Å, or to 1.22 times the nearest one's distance if that is more.", "known_errors": "No segregation energy has been checked against a measurement. Wider or longer cells moved ten guests' energies by 0.003 eV (3%) on average, and at most by 0.019. A search with about three times the starts, and harder shakes, changed one of 32 cases drawn at random by over 0.01 eV: an interstitial H, by 0.08. None of those guests had a lone pair.", "doubts": ["Some of these results are doubtful; see the notes after them."], "segregation_energy_on_the_site_nearest_the_fault's_middle_eV": {"r2SCAN": 0.064, "HSE06": 0.058, "PBEsol": 0.072}, "agreement": "The methods agree on the sign. They span 0.014, or 22% of their mean size.", "lowest_site_near_the_fault": {"height_ang": -4.52, "segregation_energy_eV": {"r2SCAN": 0.032, "HSE06": 0.033, "PBEsol": 0.03}}, "sites": [{"height_ang": -1.24, "segregation_energy_eV": {"r2SCAN": 0.064, "HSE06": 0.058, "PBEsol": 0.072}, "r2SCAN": {"without_the_guest": {"stacking": "hexagonal", "neighbours_ang": "3 Ge at 2.451, 1 Ge at 2.476", "bader_charge_e": 0.0}, "neighbours_ang": "2 Ge at 2.463, 1 Ge at 2.469, 1 Ge at 2.481", "move_off_the_site_ang": 0.0, "bader_charge_e": 1.03, "moment_muB": 2.06, "gap_on_a_mesh_that_misses_the_band_edges_eV": 0.0}}, {"height_ang": -2.06, "segregation_energy_eV": {"r2SCAN": 0.037, "HSE06": 0.038, "PBEsol": 0.035}, "r2SCAN": {"without_the_guest": {"stacking": "cubic", "neighbours_ang": "4 Ge at 2.451", "bader_charge_e": 0.0}, "neighbours_ang": "2 Ge at 2.464, 2 Ge at 2.470", "move_off_the_site_ang": 0.04, "bader_charge_e": 1.03, "moment_muB": 2.05, "gap_on_a_mesh_that_misses_the_band_edges_eV": 0.0}}, {"height_ang": -4.52, "segregation_energy_eV": {"r2SCAN": 0.032, "HSE06": 0.033, "PBEsol": 0.03}, "r2SCAN": {"without_the_guest": {"stacking": "cubic", "neighbours_ang": "4 Ge at 2.451", "bader_charge_e": 0.0}, "neighbours_ang": "2 Ge at 2.463, 2 Ge at 2.469", "move_off_the_site_ang": 0.04, "bader_charge_e": 1.04, "moment_muB": 2.04, "gap_on_a_mesh_that_misses_the_band_edges_eV": 0.0}}, {"height_ang": -5.34, "segregation_energy_eV": {"r2SCAN": 0.05}, "r2SCAN": {"without_the_guest": {"stacking": "hexagonal", "neighbours_ang": "3 Ge at 2.451, 1 Ge at 2.473", "bader_charge_e": 0.0}, "neighbours_ang": "2 Ge at 2.462, 1 Ge at 2.468, 1 Ge at 2.478", "move_off_the_site_ang": 0.01, "bader_charge_e": 1.03, "moment_muB": 2.05, "gap_on_a_mesh_that_misses_the_band_edges_eV": 0.0}}, {"height_ang": -11.12, "segregation_energy_eV": {"r2SCAN": 0.0}, "r2SCAN": {"without_the_guest": {"stacking": "hexagonal", "neighbours_ang": "3 Ge at 2.452, 1 Ge at 2.471", "bader_charge_e": 0.0}, "neighbours_ang": "2 Ge at 2.466, 1 Ge at 2.473, 1 Ge at 2.483", "move_off_the_site_ang": 0.03, "bader_charge_e": 1.03, "moment_muB": 2.06, "gap_on_a_mesh_that_misses_the_band_edges_eV": 0.0}}, {"height_ang": 11.95, "role": "the reference", "stands_at_eV": 0.0, "r2SCAN": {"without_the_guest": {"stacking": "hexagonal", "neighbours_ang": "3 Ge at 2.452, 1 Ge at 2.471", "bader_charge_e": 0.0}, "neighbours_ang": "2 Ge at 2.466, 1 Ge at 2.473, 1 Ge at 2.483", "move_off_the_site_ang": 0.04, "bader_charge_e": 1.03, "moment_muB": 2.06, "gap_on_a_mesh_that_misses_the_band_edges_eV": 0.0}}], "clean_fault_r2SCAN": {"energy_mJ_per_m2": -93.8, "expansion_along_the_normal_ang": -0.053, "volume_for_each_site_ang3": 22.79}, "perfect_crystal_r2SCAN": {"space_group": "P6_3/mmc (194)", "unstrained_cell_to_which_the_indices_refer": {"a_ang": 3.997, "b_ang": 3.997, "c_ang": 6.604, "alpha": 90.0, "beta": 90.0, "gamma": 120.0}, "bulk_modulus_at_fixed_shape_and_sites_GPa": 72, "unstrained_gap_eV": 0.1}, "structures_r2SCAN": {"about": "The atoms are those nearest the guest, in Å from it, with z along the fault's normal.", "cell_ang": [[11.99, -6.922, 0.0], [0.0, 13.845, 0.0], [0.0, 0.0, 26.365]], "at_a_height_of_-1.24_ang": ["V 0.000 0.000 0.000", "Ge -0.003 2.317 -0.833", "Ge 2.005 -1.162 -0.833", "Ge -2.014 -1.163 -0.828", "Ge -0.007 -0.004 2.481", "Ge -1.988 3.475 -0.005", "Ge 2.016 -3.459 -0.004", "Ge 1.987 3.477 -0.005", "Ge 4.005 -0.019 -0.005", "Ge -2.018 -3.461 -0.003", "Ge -4.007 -0.018 -0.003", "Ge -2.018 -1.165 -3.268", "Ge 0.002 2.334 -3.272", "Ge 2.023 -1.166 -3.272", "Ge -0.006 2.287 3.329", "Ge 1.978 -1.150 3.329", "Ge -1.994 -1.151 3.331"], "at_the_reference": ["V 0.000 0.000 0.000", "Ge 0.003 -2.329 -0.809", "Ge -2.016 1.167 -0.809", "Ge 2.026 1.169 -0.801", "Ge 0.011 0.006 2.483", "Ge 1.990 -3.475 0.029", "Ge -2.016 3.461 0.029", "Ge 0.006 -2.331 -3.259", "Ge -2.015 1.171 -3.259", "Ge -1.988 -3.480 0.029", "Ge -4.008 0.019 0.029", "Ge 2.029 1.172 -3.253", "Ge 2.022 3.465 0.030", "Ge 4.012 0.019 0.030", "Ge -1.970 1.149 3.357", "Ge 0.010 -2.280 3.357", "Ge 0.002 0.001 -4.068", "Ge 1.994 1.152 3.360"]}, "notes_on_the_results": {"doubts": ["In HSE06 the DFT code warned of excitonic_instability. That is a numerical caution on a cell with little or no gap, and not a finding.", "At some sites the cell has almost no gap, so a level is partly filled, and the guest needn't have the cell's charge."]}, "run_times": ["r²SCAN relaxation of the perfect crystal, in the DFT code (4 atoms): 14 s on 8 vCPUs (AMD EPYC).", "r²SCAN relaxation of a fault, with single points of it and of the perfect crystal, in the DFT code (16 atoms): 58 s on 16 vCPUs (AMD EPYC).", "a search of a guest's sites and forms on the learned potential PET-MAD (192 atoms): 85 s on 16 vCPUs (Intel Xeon).", "r²SCAN runs of the wide cell without a guest, in the DFT code, 2 runs (192 atoms): 33 to 289 s each on 16 vCPUs (AMD EPYC, Intel Xeon).", "r²SCAN relaxation and single point of a guest at one site, in the DFT code, 6 runs (192 atoms): 1,816 to 2,973 s each on 16 vCPUs (AMD EPYC, Intel Xeon).", "HSE06 single points on r²SCAN's structures, in the DFT code (192 atoms): 3,991 s on 32 vCPUs (AMD EPYC).", "PBEsol search for the perfect crystal's volume, in the DFT code (4 atoms): 8 s on 8 vCPUs (Intel Xeon).", "PBEsol single points on r²SCAN's structures, in the DFT code, 4 runs (192 atoms): 437 to 641 s each on 16 vCPUs (AMD EPYC 9755, Intel Xeon 6975P-C)."]}